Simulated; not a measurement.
{"reaction": "Ir(MeCp) + SiH4 → IrH(MeCp)(SiH3)", "what": "Oxidative addition in the gas: the metal inserts into the Si–H bond of SiH4.", "abbreviations": {"MeCp": "methylcyclopentadienyl, C6H7"}, "about": "One reaction of two uncharged molecules in the gas. The first is a precursor for atomic layer or chemical vapour deposition, a fragment of one or the product of its earlier exchanges, and the other a co-reactant, etchant, by-product or radical that it may meet. Such reactions run where doses overlap, and are only analogues of those on a surface. The reaction was listed by rule, so the same pair may react faster in another way, and its molecules may never have been made. Each is taken as a monomer, though some, such as BH3 and many of Al's, dimerise. Formulas show which atoms are joined, and no multiple bonds.", "method": {"program": "PySCF 2.15.1, in Gaussian basis sets with density fitting. Elements beyond Kr have scalar-relativistic core potentials, and lighter ones no relativity.", "search": "The learned potential OrbMol-v2 searched each molecule's shapes, conformers and spins. It sought the path from random guesses with the bonds half made, and by drawing the free molecules together, and followed each saddle down on both sides. Isomers of one complex are taken to interconvert freely.", "structures": "The lowest few forms of each molecule and the lowest path's saddles were relaxed in ωB97X-D3(BJ), in def2-TZVP with def2-SVP on C and H. So were that path's intermediates, and the reactants' complex and the deepest one where the potential binds them by over 34 kJ/mol, in one whole spin. That functional also gave the harmonic vibrations (by finite differences), the dipoles, the Mayer bond orders and the Hirshfeld charges, whose free atoms are spherical, spin-restricted Hartree–Fock ones.", "energies": "Single points on those structures in def2-TZVPD, with no counterpoise correction. ωB97M-V is the main method, and each molecule has the spin that is lowest in it. Open shells are unrestricted, and so is a singlet saddle, pair's complex or molecule with a partly filled d shell, where ωB97X-D3(BJ) finds that lower. Those states were tested for stability only in that functional, from which the others start. The d⁰ molecules of Cr, Ru and Os were tested too, unless a doubt says otherwise, but are taken as open shells only where all four functionals prefer that by 8 kJ/mol or more, since exact exchange favours it. Other singlet molecules are restricted and untested. r²SCAN has no exact exchange, and usually puts barriers too low. Spin–orbit coupling is left out, but for the levels of free O, OH and halogen atoms, which are from separate first-order PBE0 runs in our DFT code.", "CCSD(T)": "On restricted Hartree–Fock orbitals with a frozen core, in def2-TZVPP, plus MP2's change on going to def2-QZVPP. It isn't extrapolated to a complete basis. Transition metals' outer s and p shells, and the d shells of Ga to Br and In to I, are correlated in these valence bases with no counterpoise correction, which overbinds their saddles and complexes (by up to 26 kJ/mol, or 39%, in a few tests in MP2).", "thermal_terms": "Ideal gases at 1 bar, of rigid rotors with unscaled harmonic vibrations, each in one conformer. The entropy of modes under about 100 cm⁻¹ is damped by Grimme's formula. All the methods share these terms.", "rates": "Transition-state theory from the free reactants over each saddle, with Eckart's tunnelling. That is in series with their meeting, as hard spheres 5 Å across, and with the products' parting, by detailed balance with such a meeting (or for a single product, with its falling apart at kT/h). They're forward rates, in the limit of high pressure, with any complex in a steady state. An error of 10 kJ/mol changes one eightfold at 300 °C. The shared entropies' error can be tenfold too, and isn't in the spread."}, "known_errors": ["Against measurements on small molecules, ωB97M-V missed three of our five marks. Its reaction enthalpies are off by 7 kJ/mol on average (8%) in 27 cases with no transition metal, which passed, and by 20 (24%) in 14 with one, which missed. Its 16 rates of abstraction are off threefold on average, which passed. Its 12 other rates are off twentyfold, and their changes between like cases by 106%, which missed. The worst are its only two of transition metals: Ti(NMe2)4 with NH3 is ten million times too slow, for no known reason, and Fe(CO)4 with H2, which changes spin, 20,000 times too fast. Its 20 activation energies are off by 7 kJ/mol (42%), which missed. In that order CCSD(T), which lacks that Ti case, is off by 6%, 16%, elevenfold, eightfold and 21%. Four more cases have no calculated rate. Nearly all the rates are of silanes and germanes, and none is of Mo, W, Ru, Rh or Ir, nor of an exchange between centres, a silylation, an addition to an oxo or a transfer of O.", "In 47 random cases with a rate, most of them small, a separate search from other random starts gave one over ten times higher in 1 (2%), by 300,000 times, and over ten times lower in 2.", "DFT refines only the potential's lowest saddle for a stage, unless that fails. "], "molecules": {"Ir(MeCp)": {"spin": "triplet", "other_spins_over_it_kJ_mol": {"singlet": {"ωB97M-V": 32.2, "PW6B95-D3(BJ)": 19.5, "PBE0-D3(BJ)": 25.1, "r²SCAN-D4": 26.0}}, "charges_e": ["Ir +0.03"], "dipole_D": 0.5, "symmetry_number": 1}, "SiH4": {"spin": "singlet", "reacting_bonds": ["Si–H 1.48 Å, order 0.96"], "charges_e": ["Si +0.29"], "dipole_D": 0.0, "symmetry_number": 12}, "IrH(MeCp)(SiH3)": {"spin": "singlet", "reacting_bonds": ["Ir–Si 2.34 Å, order 1.02", "Ir–H 1.61 Å, order 0.88"], "charges_e": ["Ir +0.07"], "dipole_D": 4.57, "symmetry_number": 1}}, "the_parted_bond_in_the_product": "Si–H 2.59 Å, order 0.06", "reaction_enthalpy_at_298_K_kJ_mol": {"ωB97M-V": -301.4, "PW6B95-D3(BJ)": -299.9, "PBE0-D3(BJ)": -308.2, "r²SCAN-D4": -307.7, "CCSD(T)": -315.1, "range": "15.2 kJ/mol, 5% of their mean size", "signs": "agree"}, "of_which_zero_point_kJ_mol": 8.9, "reaction_entropy_at_298_K_J_mol_K": -154.5, "ωB97M-V_reaction_free_energy_at_1_bar_kJ_mol": {"100 °C": -243.3, "200 °C": -227.4, "300 °C": -211.5, "400 °C": -195.9}, "paths": [{"whole_spin": "singlet", "tries": 72, "path": "The lowest found. A lower one may exist.", "stages": [{"no_barrier": "On the potential the free reactants can fall together into the product with no barrier. ωB97X-D3(BJ) single points at 23 places on that approach, from +28 to -319 kJ/mol over those molecules in their lowest spins, show none over 4 kJ/mol, though one between two of them wouldn't show, and that functional and basis tend to bind more than ωB97M-V does."}]}, {"whole_spin": "triplet", "tries": 80, "path": "The lowest found. A lower one may exist.", "stages": [{"no_barrier": "On the potential the free reactants can fall together into the product with no barrier. ωB97X-D3(BJ) single points at 26 places on that approach, from +4 to -227 kJ/mol over those molecules in their lowest spins, show none over 4 kJ/mol, though one between two of them wouldn't show, and that functional and basis tend to bind more than ωB97M-V does."}]}], "rates": {"whole_spin": "singlet", "no_saddle": "The methods enter only by the reaction's free energy, so their agreement says nothing of the rate's error.", "°C": [100, 200, 300, 400], "log10_rate_constant_cm3_per_molecule_and_s": {"hard spheres": [-9.4, -9.3, -9.3, -9.3]}, "ωB97M-V_log10_chance_per_collision": [0.0, 0.0, 0.0, 0.0], "ωB97M-V_limited_at_300_°C_by": "the reactants' meeting, so this is only a ceiling, and the need to line up can make the real rate far lower"}, "doubts": ["A single product has to lose its energy in collisions, so at a reactor's low pressure the rate can be far lower, or the product may fall apart in another way.", "An open 5d shell has strong spin–orbit coupling, which is left out, and can move these energies by tens of kJ/mol.", "Some of these results are doubtful; see the notes after them."], "notes_on_the_results": {"doubts": ["The rate is the singlet path's, which the reactants in their lowest spins can reach only by a change of spin. That crossing wasn't calculated, and can make it far slower."]}, "run_times": ["search over shapes, conformers and spins, with the learned potential OrbMol-v2, 3 runs (5 to 19 atoms): 13 to 100 s each on 4 vCPUs (AMD EPYC, Intel Xeon).", "ωB97X-D3(BJ) relaxations and vibrations, and single points in four functionals, in PySCF (14 atoms): 3,401 s on 8 vCPUs (AMD EPYC).", "ωB97X-D3(BJ) relaxations and vibrations, and single points in four functionals, in PySCF (5 atoms): 24 s on 4 vCPUs (AMD EPYC).", "ωB97X-D3(BJ) relaxations and vibrations, and single points in four functionals, in PySCF (19 atoms): 2,140 s on 16 vCPUs (AMD EPYC).", "search for a reaction's path, with the learned potential OrbMol-v2, 2 runs (19 atoms): 355 to 385 s each on 16 vCPUs (Intel Xeon).", "ωB97X-D3(BJ) single points along a path, in PySCF, 2 runs (19 atoms): 935 to 1,760 s each on 8 vCPUs (AMD EPYC).", "CCSD(T) in a triple-zeta basis, and MP2 in that and a quadruple-zeta one, in PySCF, 2 runs (14 to 19 atoms): 3,692 to 14,783 s each on 32 vCPUs (AMD EPYC).", "CCSD(T) in a triple-zeta basis, and MP2 in that and a quadruple-zeta one, in PySCF (5 atoms): 38 s on 4 vCPUs (AMD EPYC)."]}